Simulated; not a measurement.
{"formula": "Y4Ir3Ga16", "space_group": "P4/mmm", "property": "plasma frequency and Fermi velocity", "method": {"name": "r²SCAN", "program": "The DFT code and BoltzTraP2 26.3.1", "known_error": "In our tests on 28 metals, its plasma frequencies missed the measured ones by 13% in the median and were mostly too high, most of all in the magnets Fe and FeSn, at 1.7 and 2.6 times the measured."}, "notes": ["BoltzTraP2 interpolated the bands from 354 irreducible k-points. The sums over the Fermi surface are at 300 K, without spin–orbit coupling. The plasma frequency is Drude's, unscreened. All electrons are taken to have one mean free path λ, which isn't calculated. Correlations that make electrons heavier are left out."], "structure": {"cell": {"a": 6.109, "c": 11.118}, "sites": [["Y", "4i", 0, 0.5, 0.1947], ["Ir", "1a", 0, 0, 0], ["Ir", "2e", 0, 0.5, 0.5], ["Ga", "2g", 0, 0, 0.2252], ["Ga", "2h", 0.5, 0.5, 0.1946], ["Ga", "4j", 0.2889, 0.2889, 0], ["Ga", "8r", 0.2481, 0.2481, 0.3804]], "relaxed_in": "r²SCAN", "starting_structure": "a guess, made by putting other elements into another crystal's structure, and relaxing or resizing it with learned potentials"}, "values": {"plasma_frequency_eV": 2.85, "rms_fermi_velocity_1e5_m_per_s": 6.45, "resistivity_times_mean_free_path_1e-16_ohm_m2": 42.3, "lowest_plasma_frequency_eV": 1.86, "highest_plasma_frequency_eV": 3.23, "resistivity_times_mean_free_path_along_best_axis_1e-16_ohm_m2": 34.4, "resistivity_times_mean_free_path_along_worst_axis_1e-16_ohm_m2": 78.3}, "ground_state": {"method": "r²SCAN", "program": "dft", "energy_above_hull_meV_per_atom": 0, "magnetic_order": "none"}, "notes_on_the_results": {"notes": ["The plasma frequency is 3.23 eV in the ab plane and 1.86 along c, with a root mean square of 2.85. On their own k-mesh, these sums have 0.13 states per eV and atom at the Fermi level.", "The resistivity times λ is 34.4 × 10⁻¹⁶ Ω m² in the ab plane and 78.3 along c, with a harmonic mean of 42.3."]}, "run_times": {"this_property": ["r²SCAN single point with band energies, 7 runs (23 atoms, 128 k-points): from 13 s (bands at 60 k-points) to 85 s (bands at 320 k-points) on 16 vCPUs, summing to 5.7 min.", "BoltzTraP2, band interpolation and Boltzmann transport, 4 runs (23 atoms): from 4 s (8 bands, 30 irreducible k-points) to 6 s (8 bands, 354 irreducible k-points) on 4 vCPUs (AMD EPYC), summing to 19 s.", "Together these used 92 vCPU-minutes."]}}